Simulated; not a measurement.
{"title": "Diffusion of Li through NbSi₂, as an interstitial", "series": ["Guests in NbSi₂, between the sites", "Li in silicides, between the sites"], "method": "Plane-wave PAW DFT in our DFT code, in a neutral periodic cell of the ideal crystal, of fixed size, at 0 K, with no zero-point energy or spin–orbit coupling. The learned potential PET-OMat-S 1.0 proposed starting structures, and gives none of the values. r²SCAN relaxed them with quicker settings: a 2×2×2 k-mesh, a smearing of 0.2 eV, coarser grids, larger cores for a host's late metals, and plane waves that fade out around 390 eV. r²SCAN's energies are single points at those structures, on a 5×5×5 mesh (interpolated from a coarser one) with that cutoff at 390 eV and a search for lower electronic and magnetic states, and are extrapolated from a smearing of 0.1 eV to none. PBEsol, RPBE and optB86b-vdW gave single points on the coarse mesh, with spin only where r²SCAN has moments and with those structures stretched to each one's own lattice, and take r²SCAN's correction for the mesh.", "search": "The potential found 9 forms and tried 39 paths between them. r²SCAN then made 10 relaxations, screened the saddles that could matter by single points, and made 5 climbing-image elastic bands, from bent starts. No saddle's vibrations were calculated. The search lets the guest push out a host atom that stays near, but adds no other defect to the ideal crystal. This is diffusion through the perfect lattice, while in a real film grain boundaries are often much faster.", "definitions": "The migration barrier is the highest saddle of the lowest path found on which the guest can travel without end, over the defect's lowest form. The highest saddle over the guest's own element is the solution energy plus the barrier. The guest comes from body-centred cubic Li. A relaxation volume is by how much the defect would swell the crystal at a fixed shape (which the bulk modulus also assumes), and directions are on the conventional cell's three axes.", "known_errors": "Interstitials' barriers in compounds haven't been checked against measurements. In tests, a final mesh 1.6 times as dense moved 9 barriers by 0.01 eV on average (0.4% of their size, and 0.03 eV at most), and 21 vacancies' formation energies by 0.03 eV on average (1.4% of their size, and 0.13 eV at most). Cells of twice the size moved 14 barriers by 0.09 eV on average (3.0% of their size, and 0.39 eV at most), and 12 vacancies' formation energies by 0.07 eV on average (2.3% of their size, and 0.29 eV at most). VASP in our DFT code's place moved 7 barriers by 0.01 eV on average (0.3% of their size, and 0.02 eV at most), and 4 vacancies' formation energies by 0.01 eV on average (0.3% of their size, and 0.02 eV at most). The search can miss a lower path or form. Of 53 routes that a test searched again, twice as hard and with other potentials, 4 ended with a saddle or a resting form over 0.1 eV lower, and 2 with one that much higher, by up to 23% of the barrier. ", "host": {"name": "NbSi₂", "structure": "CrSi₂ type", "space_group": "P6_222 (180)", "r²SCAN lattice constants, Å": [4.795, 4.795, 6.582], "r²SCAN bulk modulus, GPa": 185, "supercell": "162 sites, at least 13.16 Å from their images", "formation energy, eV per atom": {"r²SCAN": -0.54, "PBEsol": -0.66, "RPBE": -0.53, "optB86b-vdW": -0.53}, "r²SCAN mean Bader charges, e": {"Nb": 0.9, "Si": -0.45}, "r²SCAN chemical potentials, in eV from the pure elements'": {"Nb-rich": {"Nb": 0.0, "Si": -0.8}, "Si-rich": {"Nb": -1.61, "Si": 0.0}}}, "values": {"migration barrier, eV": {"r²SCAN": 1.12, "PBEsol": 1.21, "RPBE": 1.06, "optB86b-vdW": 1.12}, "solution energy, eV": {"r²SCAN": 2.38, "PBEsol": 2.39, "RPBE": 2.39, "optB86b-vdW": 2.3}, "highest saddle over the guest's own element, eV": {"r²SCAN": 3.5, "PBEsol": 3.6, "RPBE": 3.45, "optB86b-vdW": 3.42}, "directions": "That barrier is for travel along [1 0 0] or any equivalent.", "migration barrier in all three dimensions, eV": {"r²SCAN": 1.48, "PBEsol": 1.47, "RPBE": 1.37, "optB86b-vdW": 1.39}, "agreement": "r²SCAN, PBEsol, RPBE and optB86b-vdW put the migration barrier from 1.06 to 1.21 eV, a spread of 13% of r²SCAN's value."}, "rates": {"about": "Each is log₁₀ of a rate in s⁻¹, as ν exp(−E/kT) with that functional's energy. ν is 12 THz, the frequency in a sine-shaped well of the limiting hop's r²SCAN height, length and mass. That leaves out the entropy and the number of equivalent hops, which can add two or more decades, and an error of 0.1 eV is 0.75 decades at 400 °C.", "one interstitial's passages over the highest saddle": {"100 °C": {"r²SCAN": -2.1, "PBEsol": -3.3, "RPBE": -1.3, "optB86b-vdW": -2.1}, "400 °C": {"r²SCAN": 4.7, "PBEsol": 4.0, "RPBE": 5.1, "optB86b-vdW": 4.7}, "800 °C": {"r²SCAN": 7.8, "PBEsol": 7.4, "RPBE": 8.1, "optB86b-vdW": 7.8}}}, "the lowest form, in r²SCAN": {"form": "The guest lies off the sites, 1.79 Å from the nearest.", "guest's nearest atoms' distances, Å": {"Si": [2.09, 2.09, 2.09, 2.09], "Nb": [2.63, 2.63, 2.63, 2.63]}, "guest's Bader charge, e": 0.75, "guest's Bader volume, Å³": 2.3, "guest's moment, μB": 0.0, "relaxation volume, Å³": 9.7, "atoms around the guest (x y z from it, Å)": "Si 1.48 -0.76 1.26; Si -1.48 0.76 1.26; Si 1.48 0.76 -1.26; Si -1.48 -0.76 -1.26; Nb 1.21 2.07 1.09; Nb -1.21 -2.07 1.09; Nb -1.21 2.07 -1.09; Nb 1.21 -2.07 -1.09; Nb 0.00 0.00 3.27; Nb 0.00 0.00 -3.28"}, "the highest saddle, in r²SCAN": {"on a hop in which": "the guest moves 2.4 Å", "guest's nearest atoms' distances, Å": {"Si": [2.08, 2.22, 2.49, 2.63], "Nb": [2.42, 2.68]}, "guest's moment, μB": 0.0, "relaxation volume, Å³": 13.6, "atoms around the guest (x y z from it, Å)": "Si -1.45 -0.99 1.12; Si 0.93 0.32 -1.99; Nb 2.14 1.08 0.31; Si -0.42 2.43 0.35; Si 1.98 -1.70 0.32; Nb -1.61 -1.07 -1.86; Nb -0.41 1.01 2.56; Si -1.55 1.75 -1.84; Nb -2.82 1.03 0.34; Si 0.82 -2.32 -1.83; Si 1.96 -0.36 2.47; Nb -0.36 -3.16 0.34; Si -0.12 -1.80 2.74"}, "path": {"about": "Energies here are r²SCAN's with the quicker settings, over form A, which is the lowest with the final ones. These hops can be repeated without end, and each round advances the guest by 4.79 Å along [1 0 0] on average.", "forms": {"A": {"energy, eV": 0.0, "form": "The guest lies off the sites, 1.79 Å from the nearest."}, "B": {"energy, eV": 0.55, "form": "The guest lies off the sites, 1.71 Å from the nearest."}}, "hops": [{"from": "A", "to": "B", "in which": "the guest moves 2.4 Å", "top, eV": 1.11}, {"from": "B", "to": "A", "in which": "the guest moves 2.4 Å", "top, eV": 1.11}]}, "run_times": ["r²SCAN relaxation of the perfect supercell, in our DFT code (162 atoms): 75 s on 16 vCPUs (AMD EPYC).", "r²SCAN single points at the full cutoff, on the fine mesh with a search for lower electronic states, and on the coarse mesh, in our DFT code, 4 runs (162 to 163 atoms): 33 to 38 s each on one H100.", "single points in PBEsol, RPBE, optB86b-vdW, in our DFT code, 2 runs (162 to 163 atoms): 15 to 29 s each on one H100.", "relaxations of a reference crystal or molecule in each functional, in our DFT code, 8 runs (1 to 9 atoms): 5 to 38 s each on 8 vCPUs (AMD EPYC).", "a search for forms and paths with the learned potential PET-OMat-S 1.0, which only proposes structures (163 atoms): 1,008 s on 8 vCPUs (AMD EPYC).", "a stretch of the search for the lowest path, which is many r²SCAN relaxations and elastic bands, in our DFT code (163 atoms): 181 s on one H100."]}